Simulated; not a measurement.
{"material": "I4₁/amd ScVO₄(100) on P-3m1 Pr₂O₃(0001)", "family": "junctions of semiconductors and insulators", "design": {"substrate": "Pr2O3", "film": "ScVO4", "fit": 1}, "method": "One abrupt interface between two stoichiometric slabs in vacuum, at 0 K, with the film strained to the substrate. Indices are on the axes of each space group's standard setting. Each crystal was relaxed beforehand in r²SCAN+rVV10 in VASP. The learned potential PET-MAD ranked its faces and endings, and with D3 chose the arrangement, and but for magnetic metals and some other magnets set the film's thinning and inner displacements and each slab's far face, which DFT holds as they are. r²SCAN+rVV10 in our DFT code (PAW, 480 eV, dipole correction) relaxed up to 6 Å on each side of the interface, and the same atoms of each slab alone, for up to three pairs of endings. The values are those of the pair with the highest work of separation less the cost of its two cuts, which is the potential's less what the bare slabs gain in DFT. Band edges are those of the unstrained bulk crystals in HSE06, plus any spin–orbit shift from r²SCAN in VASP, lined up by the atoms' potentials in each slab's middle, and followed to the interface along any field there.", "check_against_measurements": {"summary": "The valence offsets were compared with published measurements on 103 pairs, whatever face was measured, and the conduction offsets on 40, many of them derived from measured gaps. They were 0.91 and 0.93 eV off (root mean square). Half of the valence offsets were within 0.38 eV, but 19 missed by over 1 eV, and the worst by 3.9 eV. Sorted afterwards, those with a face that is said to be made neutral by a partly filled plane, or with a warning of a field, did no better than predicting no change, and those with a gap of over 6 eV were about 1.2 eV off. The work and the dipole are unchecked. About a fifth of the library was added after this comparison: most of its magnets, ordered alloys and semimetals, every crystal of over 24 atoms, and those with Pr, Nd or a noble gas.", "properties": {"valence offset": {"bar": "missed, with a mean error in a change of 0.92 eV, against a bar of 0.35 and 1.76 for predicting no change", "least_change_taken_as_resolved": "0.95 eV"}, "conduction offset": {"bar": "missed, with a mean error in a change of 0.70 eV, against a bar of 0.35 and 1.42 for predicting no change", "least_change_taken_as_resolved": "0.95 eV"}}}, "warnings": ["The 4f electrons of Pr are held in the core, as for a trivalent atom, by pslibrary's PAW files with an added f projector that was set by agreement with VASP.", "In real Pr₂O₃, 4f levels can lie inside this gap, which may then be narrower by over 1 eV, with a higher valence edge, and neither code has them.", "Nothing tests how far the two crystals would react in time, or whether this interface could be grown. Other faces, endings or oxygen contents can give very different values."], "caution": "Some of these results are doubtful; see the notes after them.", "substrate": {"formula": "Pr2O3", "space_group": "P-3m1", "lattice_lengths_A": [3.882, 3.882, 6.031], "face": "(0001)", "cells_in_the_ending": 1, "outer_planes_before_relaxing": "O, Pr at 0.6 Å, O at 2.1 Å", "on_the_relaxed_bare_face": "each element's outermost atom lies at a depth of 0.0 Å for O and 0.6 Å for Pr", "hse06_gap_eV": 5.2, "r2scan_rvv10_gap_without_spin_orbit_coupling_eV": 4.14, "spin_orbit_coupling_included": true, "bare_ionisation_energy_eV": 6.63, "bare_electron_affinity_eV": 1.43}, "film": {"formula": "ScVO4", "space_group": "I4_1/amd", "lattice_lengths_A": [6.775, 6.775, 6.118], "face": "(100)", "cells_in_the_ending": 1, "outer_planes_before_relaxing": "O₂, Sc₂V₂O₄ at 1.3 Å, O₂ at 2.6 Å", "on_the_relaxed_bare_face": "each element's outermost atom lies at a depth of 0.0 Å for O, 1.2 Å for V and 1.3 Å for Sc", "note": "The lattice lengths are the unstrained crystal's, and the bare levels the strained film's.", "hse06_gap_eV": 4.14, "r2scan_rvv10_gap_without_spin_orbit_coupling_eV": 2.99, "spin_orbit_coupling_included": false, "bare_ionisation_energy_eV": 8.92, "bare_electron_affinity_eV": 4.78}, "fit": "2 cells of ScVO₄(100) on 6 of Pr₂O₃(0001), with [010] along [1-100], in 78.3 Å² and 234 atoms; the film is strained by −0.8% and −4.8% in the plane and +2.3% along its normal", "values": {"valence_offset_eV": -1.2, "conduction_offset_eV": -2.25, "work_of_separation_J_per_m2": 1.36, "shortest_distance_across_A": 1.99, "interface_dipole_eV": 1.1, "alignment": "staggered (type II), with the lower conduction edge in ScVO₄ and the higher valence edge in Pr₂O₃"}, "standard_errors": {}, "definitions": {"valence_offset_eV": "The film's valence edge less the substrate's.", "conduction_offset_eV": "The film's conduction edge less the substrate's.", "work_of_separation_J_per_m2": "The energy to part the interface into two relaxed slabs, with the film still strained.", "shortest_distance_across_A": "The shortest distance between an atom of the substrate and one of the film.", "interface_dipole_eV": "How far joining raises the film's levels against the substrate's, from where a common vacuum level puts them."}, "search": ["the learned potential PET-MAD, with D3's dispersion, relaxed 32 placings, and has a work of separation of 1.42 J/m² for this one", "Pr₂O₃ ends, before relaxing and in one cell of its face, in O, Pr at 0.6 Å, O at 2.1 Å", "ScVO₄ ends, before relaxing and in one cell of its face, in O₂, Sc₂V₂O₄ at 1.3 Å, O₂ at 2.6 Å", "the potential has no spin, and was given La in place of Pr"], "other_endings": [], "bonding": "shortest distance across 1.99 Å (Sc–O, the film's atom first); contacts within 1.17 times their covalent radii and 0.7 Å of both atoms' shortest: Sc–O 5.1 per nm² at 1.99–2.11 Å, O–Pr 12.8 per nm² at 2.52–3.01 Å", "structure": {"cell_A": [[0.0, 6.723, 0.0], [-11.645, 0.0, 0.0], [0.0, 0.0, 51.2]], "symbols": "O Pr O Pr O O Pr O Pr O O Pr O Pr O O Pr O Pr O O Pr O Pr O O Pr O Pr O O Pr O Pr O O Pr O Pr O O Pr O Pr O O Pr O Pr O O Pr O Pr O O Pr O Pr O O Pr O Pr O O Pr O Pr O O Pr O Pr O O Pr O Pr O O Pr O Pr O O Pr O Pr O O O Sc Sc V V O O O O O O O O Sc Sc V V O O O O O O O O Sc Sc V V O O O O O O O O Sc Sc V V O O O O O O O O Sc Sc V V O O O O O O O O Sc Sc V V O O O O O O O O Sc Sc V V O O O O O O O O Sc Sc V V O O O O O O O O Sc Sc V V O O O O O O O O Sc Sc V V O O O O O O O O Sc Sc V V O O O O O O O O Sc Sc V V O O O O O O", "substrate_atoms": 90, "positions_from_the_learned_potential_A": [[-7.76, 2.24, 6.74], [-5.82, 1.12, 7.39], [-7.76, 0.01, 8.95], [-7.77, 2.24, 10.46], [-5.82, 1.12, 11.14], [-7.76, 2.24, 12.94], [-5.82, 1.12, 13.59], [-7.76, 0.0, 15.07], [-7.76, 2.24, 16.56], [-5.82, 1.12, 17.21], [-7.71, 2.22, 19.01], [-5.85, 1.09, 19.69], [-8.07, 6.37, 21.31], [-7.89, 2.43, 23.01], [-5.97, 1.34, 22.11], [-9.71, 5.6, 6.74], [-7.77, 4.48, 7.39], [-9.7, 3.37, 8.95], [-9.71, 5.6, 10.46], [-7.76, 4.48, 11.14], [-9.7, 5.6, 12.94], [-7.76, 4.48, 13.59], [-9.7, 3.36, 15.07], [-9.7, 5.6, 16.56], [-7.76, 4.48, 17.21], [-9.75, 5.57, 19.05], [-7.74, 4.5, 19.76], [-9.35, 3.07, 21.3], [-9.87, 5.83, 22.69], [-9.71, 3.95, 24.0], [-3.88, 2.24, 6.74], [-1.94, 1.12, 7.39], [-3.88, 0.01, 8.95], [-3.88, 2.24, 10.46], [-1.94, 1.12, 11.14], [-3.88, 2.24, 12.94], [-1.94, 1.12, 13.59], [-3.88, 0.0, 15.07], [-3.88, 2.24, 16.56], [-1.94, 1.12, 17.21], [-3.93, 2.2, 19.05], [-1.93, 1.13, 19.77], [-3.55, 6.43, 21.28], [-4.03, 2.42, 22.74], [-3.73, 0.5, 23.96], [-5.82, 5.6, 6.74], [-3.88, 4.48, 7.39], [-5.82, 3.37, 8.95], [-5.82, 5.6, 10.46], [-3.88, 4.48, 11.14], [-5.82, 5.6, 12.94], [-3.88, 4.48, 13.59], [-5.82, 3.36, 15.07], [-5.82, 5.6, 16.56], [-3.88, 4.48, 17.21], [-5.82, 5.64, 18.97], [-3.88, 4.49, 19.72], [-5.73, 4.04, 21.39], [-5.67, 5.86, 22.85], [-3.95, 4.41, 23.88], [-0.0, 2.24, 6.74], [-9.71, 1.12, 7.39], [-11.64, 0.01, 8.95], [-0.0, 2.24, 10.46], [-9.7, 1.12, 11.14], [0.0, 2.24, 12.94], [-9.7, 1.12, 13.59], [0.0, 0.0, 15.07], [0.0, 2.24, 16.56], [-9.7, 1.12, 17.21], [-0.0, 2.26, 18.98], [-9.7, 1.14, 19.72], [-11.5, 0.68, 21.4], [-11.43, 2.53, 22.86], [-9.62, 1.09, 23.86], [-1.94, 5.6, 6.74], [-0.0, 4.48, 7.39], [-1.94, 3.37, 8.95], [-1.94, 5.6, 10.46], [-11.64, 4.48, 11.14], [-1.94, 5.6, 12.94], [0.0, 4.48, 13.59], [-1.94, 3.36, 15.07], [-1.94, 5.6, 16.56], [0.0, 4.48, 17.21], [-1.9, 5.6, 19.01], [-0.03, 4.45, 19.68], [-2.31, 3.06, 21.33], [-2.12, 5.69, 22.99], [-0.14, 4.7, 22.03], [-9.15, 0.76, 44.46], [-10.23, 4.12, 44.46], [-6.07, 4.12, 43.11], [-7.49, 0.76, 43.11], [-4.52, 0.76, 43.3], [-9.03, 4.12, 43.31], [-5.66, 6.2, 43.34], [-7.9, 5.4, 43.34], [-5.66, 2.04, 43.33], [-7.9, 2.84, 43.33], [-9.98, 4.12, 41.89], [-9.4, 0.75, 41.88], [-6.43, 4.13, 41.06], [-7.13, 0.75, 41.06], [-9.0, 0.76, 39.77], [-4.56, 4.12, 39.77], [-7.49, 4.12, 39.74], [-6.07, 0.76, 39.74], [-8.55, 2.82, 39.75], [-5.01, 2.07, 39.75], [-8.55, 5.43, 39.74], [-5.01, 6.18, 39.74], [-7.09, 0.77, 38.41], [-6.47, 4.12, 38.41], [-9.39, 0.77, 37.64], [-10.0, 4.12, 37.64], [-6.08, 4.12, 36.29], [-7.48, 0.76, 36.29], [-4.57, 0.76, 36.29], [-8.99, 4.12, 36.29], [-5.63, 6.17, 36.29], [-7.93, 5.44, 36.3], [-5.63, 2.08, 36.29], [-7.93, 2.8, 36.29], [-10.01, 4.13, 34.95], [-9.38, 0.75, 34.95], [-6.48, 4.13, 34.18], [-7.09, 0.76, 34.17], [-8.99, 0.76, 32.83], [-4.57, 4.12, 32.83], [-7.48, 4.12, 32.83], [-6.08, 0.76, 32.83], [-8.54, 2.81, 32.83], [-5.02, 2.08, 32.83], [-8.54, 5.44, 32.82], [-5.02, 6.16, 32.82], [-7.09, 0.77, 31.48], [-6.47, 4.12, 31.48], [-9.39, 0.77, 30.71], [-10.0, 4.12, 30.71], [-6.06, 4.13, 29.42], [-7.49, 0.76, 29.42], [-4.58, 0.77, 29.38], [-8.97, 4.12, 29.38], [-5.64, 6.18, 29.35], [-7.9, 5.43, 29.35], [-5.64, 2.08, 29.38], [-7.91, 2.82, 29.35], [-10.0, 4.1, 28.05], [-9.37, 0.74, 28.03], [-6.4, 4.12, 27.22], [-7.08, 0.83, 27.28], [-9.05, 0.75, 25.91], [-4.52, 4.15, 25.91], [-7.47, 4.14, 25.94], [-6.12, 0.77, 25.93], [-8.44, 2.75, 25.96], [-5.1, 2.12, 25.71], [-8.55, 5.43, 26.07], [-5.06, 6.18, 26.03], [-7.18, 0.55, 24.61], [-6.56, 4.15, 24.48], [-3.32, 0.76, 44.46], [-4.41, 4.12, 44.46], [-0.24, 4.12, 43.11], [-1.67, 0.76, 43.11], [-10.34, 0.76, 43.3], [-3.21, 4.12, 43.31], [-11.48, 6.2, 43.34], [-2.07, 5.4, 43.34], [-11.48, 2.04, 43.33], [-2.08, 2.84, 43.33], [-4.16, 4.12, 41.89], [-3.58, 0.75, 41.88], [-0.61, 4.13, 41.06], [-1.3, 0.75, 41.06], [-3.17, 0.76, 39.77], [-10.38, 4.12, 39.77], [-1.67, 4.12, 39.74], [-0.25, 0.76, 39.74], [-2.73, 2.82, 39.75], [-10.83, 2.07, 39.75], [-2.73, 5.43, 39.74], [-10.83, 6.18, 39.74], [-1.27, 0.77, 38.41], [-0.64, 4.12, 38.41], [-3.56, 0.77, 37.64], [-4.18, 4.12, 37.64], [-0.25, 4.12, 36.29], [-1.66, 0.76, 36.29], [-10.4, 0.76, 36.29], [-3.16, 4.12, 36.29], [-11.45, 6.17, 36.29], [-2.1, 5.44, 36.3], [-11.45, 2.08, 36.29], [-2.11, 2.8, 36.29], [-4.18, 4.13, 34.95], [-3.56, 0.75, 34.95], [-0.65, 4.13, 34.18], [-1.26, 0.76, 34.17], [-3.17, 0.76, 32.83], [-10.39, 4.12, 32.83], [-1.66, 4.12, 32.83], [-0.25, 0.76, 32.83], [-2.72, 2.81, 32.83], [-10.84, 2.08, 32.83], [-2.72, 5.44, 32.82], [-10.84, 6.16, 32.82], [-1.27, 0.77, 31.48], [-0.64, 4.12, 31.48], [-3.56, 0.77, 30.71], [-4.18, 4.12, 30.71], [-0.23, 4.11, 29.44], [-1.66, 0.76, 29.4], [-10.4, 0.75, 29.36], [-3.15, 4.12, 29.38], [-11.47, 6.17, 29.35], [-2.09, 5.44, 29.37], [-11.47, 2.05, 29.33], [-2.08, 2.81, 29.38], [-4.15, 4.12, 28.02], [-3.56, 0.8, 28.03], [-0.63, 4.1, 27.31], [-1.3, 0.72, 27.18], [-3.24, 0.75, 25.92], [-10.35, 4.11, 25.93], [-1.66, 4.08, 26.01], [-0.27, 0.76, 25.87], [-2.76, 2.8, 25.94], [-10.87, 2.07, 26.01], [-2.65, 5.46, 25.95], [-10.86, 6.15, 25.78], [-1.19, 0.88, 24.43], [-0.67, 4.09, 24.63]], "relaxed_positions_A": [[-7.76, 2.24, 6.74], [-5.82, 1.12, 7.39], [-7.76, 0.01, 8.95], [-7.77, 2.24, 10.46], [-5.82, 1.12, 11.14], [-7.76, 2.24, 12.94], [-5.82, 1.12, 13.59], [-7.76, 0.0, 15.07], [-7.76, 2.24, 16.56], [-5.82, 1.12, 17.21], [-7.72, 2.21, 19.0], [-5.84, 1.08, 19.64], [-8.0, 6.29, 21.33], [-7.88, 2.42, 22.94], [-6.0, 1.34, 22.02], [-9.71, 5.6, 6.74], [-7.77, 4.48, 7.39], [-9.7, 3.37, 8.95], [-9.71, 5.6, 10.46], [-7.76, 4.48, 11.14], [-9.7, 5.6, 12.94], [-7.76, 4.48, 13.59], [-9.7, 3.36, 15.07], [-9.7, 5.6, 16.56], [-7.76, 4.48, 17.21], [-9.74, 5.58, 19.07], [-7.73, 4.48, 19.71], [-9.39, 3.04, 21.26], [-9.88, 5.83, 22.56], [-9.67, 3.97, 23.93], [-3.88, 2.24, 6.74], [-1.94, 1.12, 7.39], [-3.88, 0.01, 8.95], [-3.88, 2.24, 10.46], [-1.94, 1.12, 11.14], [-3.88, 2.24, 12.94], [-1.94, 1.12, 13.59], [-3.88, 0.0, 15.07], [-3.88, 2.24, 16.56], [-1.94, 1.12, 17.21], [-3.92, 2.2, 19.06], [-1.92, 1.13, 19.72], [-3.59, 6.41, 21.24], [-4.06, 2.41, 22.6], [-3.75, 0.52, 23.89], [-5.82, 5.6, 6.74], [-3.88, 4.48, 7.39], [-5.82, 3.37, 8.95], [-5.82, 5.6, 10.46], [-3.88, 4.48, 11.14], [-5.82, 5.6, 12.94], [-3.88, 4.48, 13.59], [-5.82, 3.36, 15.07], [-5.82, 5.6, 16.56], [-3.88, 4.48, 17.21], [-5.82, 5.63, 18.95], [-3.89, 4.5, 19.65], [-5.73, 3.99, 21.33], [-5.66, 5.87, 22.75], [-3.92, 4.38, 23.8], [-0.0, 2.24, 6.74], [-9.71, 1.12, 7.39], [-11.64, 0.01, 8.95], [-0.0, 2.24, 10.46], [-9.7, 1.12, 11.14], [0.0, 2.24, 12.94], [-9.7, 1.12, 13.59], [0.0, 0.0, 15.07], [0.0, 2.24, 16.56], [-9.7, 1.12, 17.21], [-0.0, 2.26, 18.96], [-9.71, 1.15, 19.64], [-11.52, 0.64, 21.34], [-11.41, 2.53, 22.76], [-9.62, 1.06, 23.79], [-1.94, 5.6, 6.74], [-0.0, 4.48, 7.39], [-1.94, 3.37, 8.95], [-1.94, 5.6, 10.46], [-11.64, 4.48, 11.14], [-1.94, 5.6, 12.94], [0.0, 4.48, 13.59], [-1.94, 3.36, 15.07], [-1.94, 5.6, 16.56], [0.0, 4.48, 17.21], [-1.9, 5.59, 19.0], [-0.02, 4.45, 19.63], [-2.25, 3.03, 21.32], [-2.11, 5.66, 22.91], [-0.16, 4.69, 21.96], [-9.13, 0.75, 44.38], [-10.22, 4.11, 44.38], [-6.05, 4.11, 43.03], [-7.48, 0.75, 43.03], [-4.51, 0.75, 43.23], [-9.02, 4.11, 43.23], [-5.65, 6.19, 43.26], [-7.88, 5.39, 43.26], [-5.64, 2.03, 43.25], [-7.89, 2.83, 43.25], [-9.97, 4.12, 41.81], [-9.39, 0.74, 41.81], [-6.42, 4.12, 40.98], [-7.11, 0.75, 40.98], [-8.98, 0.75, 39.69], [-4.55, 4.12, 39.69], [-7.48, 4.12, 39.66], [-6.06, 0.75, 39.66], [-8.54, 2.81, 39.67], [-4.99, 2.06, 39.68], [-8.54, 5.42, 39.66], [-4.99, 6.17, 39.66], [-7.08, 0.76, 38.33], [-6.45, 4.11, 38.33], [-9.37, 0.76, 37.56], [-9.99, 4.11, 37.56], [-6.06, 4.12, 36.21], [-7.47, 0.75, 36.21], [-4.56, 0.75, 36.21], [-8.97, 4.12, 36.21], [-5.62, 6.16, 36.22], [-7.91, 5.43, 36.22], [-5.62, 2.07, 36.21], [-7.92, 2.8, 36.21], [-9.99, 4.12, 34.87], [-9.37, 0.75, 34.87], [-6.46, 4.12, 34.1], [-7.07, 0.75, 34.1], [-8.98, 0.75, 32.75], [-4.56, 4.12, 32.75], [-7.47, 4.12, 32.75], [-6.06, 0.76, 32.75], [-8.53, 2.8, 32.75], [-5.0, 2.07, 32.75], [-8.53, 5.43, 32.74], [-5.01, 6.16, 32.75], [-7.08, 0.76, 31.41], [-6.45, 4.11, 31.4], [-9.37, 0.76, 30.64], [-9.99, 4.11, 30.63], [-6.05, 4.12, 29.29], [-7.47, 0.75, 29.31], [-4.56, 0.76, 29.29], [-8.96, 4.11, 29.29], [-5.63, 6.17, 29.29], [-7.89, 5.42, 29.27], [-5.63, 2.07, 29.3], [-7.89, 2.81, 29.28], [-10.0, 4.09, 27.98], [-9.35, 0.74, 27.96], [-6.39, 4.1, 27.14], [-7.06, 0.81, 27.22], [-9.04, 0.73, 25.79], [-4.5, 4.14, 25.78], [-7.46, 4.13, 25.85], [-6.1, 0.75, 25.87], [-8.42, 2.74, 25.88], [-5.08, 2.11, 25.69], [-8.53, 5.42, 26.01], [-5.04, 6.16, 25.96], [-7.16, 0.55, 24.53], [-6.53, 4.14, 24.4], [-3.31, 0.75, 44.38], [-4.39, 4.11, 44.38], [-0.23, 4.11, 43.03], [-1.65, 0.75, 43.03], [-10.33, 0.75, 43.23], [-3.2, 4.11, 43.23], [-11.47, 6.19, 43.26], [-2.06, 5.39, 43.26], [-11.47, 2.03, 43.25], [-2.06, 2.83, 43.25], [-4.15, 4.12, 41.81], [-3.56, 0.74, 41.81], [-0.6, 4.12, 40.98], [-1.29, 0.75, 40.98], [-3.16, 0.75, 39.69], [-10.37, 4.12, 39.69], [-1.65, 4.12, 39.66], [-0.23, 0.75, 39.66], [-2.72, 2.81, 39.67], [-10.82, 2.06, 39.68], [-2.72, 5.42, 39.66], [-10.82, 6.17, 39.66], [-1.26, 0.76, 38.33], [-0.63, 4.11, 38.33], [-3.55, 0.76, 37.56], [-4.16, 4.11, 37.56], [-0.24, 4.12, 36.21], [-1.65, 0.75, 36.21], [-10.38, 0.75, 36.21], [-3.15, 4.12, 36.21], [-11.44, 6.16, 36.22], [-2.09, 5.43, 36.22], [-11.44, 2.07, 36.21], [-2.1, 2.8, 36.21], [-4.17, 4.12, 34.87], [-3.54, 0.75, 34.87], [-0.64, 4.12, 34.1], [-1.25, 0.75, 34.1], [-3.15, 0.75, 32.75], [-10.38, 4.12, 32.75], [-1.65, 4.12, 32.75], [-0.24, 0.76, 32.75], [-2.71, 2.8, 32.75], [-10.83, 2.07, 32.75], [-2.71, 5.43, 32.74], [-10.83, 6.16, 32.75], [-1.26, 0.76, 31.41], [-0.63, 4.11, 31.4], [-3.55, 0.76, 30.64], [-4.16, 4.11, 30.63], [-0.22, 4.11, 29.33], [-1.65, 0.76, 29.28], [-10.38, 0.75, 29.28], [-3.14, 4.12, 29.3], [-11.45, 6.17, 29.27], [-2.07, 5.43, 29.31], [-11.46, 2.05, 29.26], [-2.07, 2.81, 29.3], [-4.16, 4.13, 27.96], [-3.53, 0.78, 27.97], [-0.62, 4.11, 27.24], [-1.28, 0.71, 27.1], [-3.22, 0.75, 25.79], [-10.32, 4.1, 25.81], [-1.64, 4.08, 25.93], [-0.25, 0.75, 25.79], [-2.75, 2.79, 25.89], [-10.85, 2.06, 25.94], [-2.63, 5.45, 25.84], [-10.84, 6.14, 25.73], [-1.19, 0.84, 24.35], [-0.64, 4.06, 24.56]], "largest_force_eV_per_A": 0.054}, "notes_on_the_results": {"warnings": ["In the slab of ScVO₄, the elements' potentials have shifted from the bulk's by amounts that differ by 0.34 eV, and their mean places its edges.", "The joined cell has rearranged, moving an atom of O in Pr₂O₃ by 2.1 Å, and another search could end elsewhere."]}, "run_times": ["structure search with the learned potential PET-MAD and D3 (234 atoms): 553 s on 16 vCPUs (AMD EPYC).", "r²SCAN+rVV10 potentials and edges of a bulk crystal in our DFT code, 2 runs (5 to 12 atoms): 7 to 10 s each on 16 vCPUs (AMD EPYC, Intel Xeon).", "HSE06 band edges of a bulk crystal in our DFT code (5 atoms): 28 s on 16 vCPUs (Intel Xeon).", "HSE06 band edges of a bulk crystal in our DFT code (12 atoms): 10 s on 16 vCPUs (AMD EPYC).", "r²SCAN+rVV10 relaxation of a slab in our DFT code, 3 runs (90 to 234 atoms): 109 to 2,128 s each on 16 vCPUs (AMD EPYC, Intel Xeon).", "r²SCAN+rVV10 single point of a slab in our DFT code, 3 runs (90 to 234 atoms): 26 to 448 s each on 16 vCPUs (AMD EPYC, Intel Xeon)."]}